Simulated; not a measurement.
{"series": "Local modes of P_Ge(+1) across hosts", "what_changes": "the host", "about": "These values are gathered from the members' own records, and the series may have further members that aren't given here. A pair of members is compared in the methods that have both. The methods disagree on it if two put it in opposite orders, each by more than any stated margin, and it's otherwise too close to tell if one is within that margin. Signs are counted likewise. A percentage is null where the mean size is within the margin. Agreement between methods doesn't show that they're right.", "quantities": [{"quantity": "the harmonic wavenumber of the highest local vibrational mode of the defect's light atoms and their neighbours, in cm⁻¹", "methods_and_checks": ["Plane-wave PAW DFT in VASP, by finite displacements, in cells of 64 to 224 sites. Each method relaxes the defect itself, on one fixed lattice. A mode counts as local only outside the host's phonon bands, so a defect with none may still vibrate faster than one whose mode lies in a gap between them. Another method's value is for the mode that is highest in r²SCAN, though it may not be that method's own highest. It's r²SCAN's value times their ratio, which may be from a smaller cell or fewer k-points. A small v is a vacancy. For modes of heavier atoms, r²SCAN passed a check against 45 measured lines in semiconductors, with none in an oxide. It found no mode for one. Its harmonic values of the rest were 2.0% off on average and 9% at worst, and its changes between defects in one host were 8% off, with the right sign in 269 of the 270 that were over 3%. HSE06 was about 2% off, and PBEsol and RPBE 3 to 4% too low."], "members": [{"member": "SiGe, ordered as zinc blende (the real alloy is random)", "note": "In r²SCAN it lies 2% above the host's phonon bands. The light atom with the largest share is P (17%), which is nearest to Si at 2.36 Å and Si at 2.36 Å.", "r²SCAN": 424.0, "HSE06": 433.0, "PBEsol": 415.0, "RPBE": 422.0}, {"member": "germanium", "note": "In r²SCAN it lies 14% above the host's phonon bands. The light atom with the largest share is P (77%), which is nearest to Ge at 2.42 Å and Ge at 2.42 Å.", "r²SCAN": 337.0, "HSE06": 346.0, "PBEsol": 330.0, "RPBE": 338.0}, {"member": "quartz-type GeO₂", "note": "In r²SCAN it lies 10% above the host's phonon bands. The light atom with the largest share is P (34%), which is nearest to O at 1.54 Å and O at 1.54 Å.", "r²SCAN": 1088.0, "HSE06": 1116.0, "PBEsol": 1058.0, "RPBE": 1032.0}], "agreement": {"margin": 10.0, "all methods": {"on_each_member's_sign": {"agree": 3, "disagree": 0}, "on_each_pair's_order": {"agree": 3, "disagree": 0}}, "HSE06 against r²SCAN": {"on_each_member's_sign": {"agree": 3, "disagree": 0}, "on_each_pair's_order": {"agree": 3, "disagree": 0}, "mean_difference": 15.3, "mean_absolute_difference_as_percent_of_the_mean_size": 2.5, "mean_absolute_difference_in_changes_between_members_as_percent_of_their_mean_size": 2.5}, "PBEsol against r²SCAN": {"on_each_member's_sign": {"agree": 3, "disagree": 0}, "on_each_pair's_order": {"agree": 3, "disagree": 0}, "mean_difference": -15.3, "mean_absolute_difference_as_percent_of_the_mean_size": 2.5, "mean_absolute_difference_in_changes_between_members_as_percent_of_their_mean_size": 3.1}, "RPBE against r²SCAN": {"on_each_member's_sign": {"agree": 3, "disagree": 0}, "on_each_pair's_order": {"agree": 3, "disagree": 0}, "mean_difference": -19.0, "mean_absolute_difference_as_percent_of_the_mean_size": 3.2, "mean_absolute_difference_in_changes_between_members_as_percent_of_their_mean_size": 7.6}}}]}